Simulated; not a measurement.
{"subject": "Diffusion of F along the Σ11 (332)[1-10] symmetric tilt boundary of Mo (bcc)", "series": ["Solutes and the host's own atoms diffusing along the Σ11 (332)[1-10] symmetric tilt boundary of Mo (bcc), in which the moving element changes", "Diffusion of F along grain boundaries of Mo (bcc), in which the boundary changes", "Diffusion of F along the Σ11 (332)[1-10] symmetric tilt boundary of metals, in which the host changes"], "method": "Plane-wave PAW r²SCAN, at a cutoff of 570 eV, with no spin–orbit coupling, zero-point energy, tunnelling or entropy. The periodic cell has 152 sites and one defect, 10.3 Å from its images. Its size is fixed, as are the atoms at its second boundary, 13.0 Å away. The perfect crystal's cell has 128 sites, and meshes that are about as dense. A learned potential proposed the defect's forms and the hops between them, some of several atoms at once, within about 4.5 Å of the boundary. An optimiser of ours then relaxed on r²SCAN's forces the forms that might be lowest, and the forms and saddles of the lowest routes, aiming at 0.03 eV/Å, on 4 k-points and with a Gaussian smearing of 0.25 eV. Those runs had no spin. Hops in which atoms pass from site to site in a ring round the cell were left out. Each relaxed hop was traced from end to end, in steps that move no atom by more than about 1 Å, so a short one may have no points but its ends and its top. No frequencies were calculated. Each energy is a single point on 24 k-points, with a search for lower electronic states, extrapolated from a smearing of 0.15 eV. There the program solves a few k-points and interpolates to the rest, and the search's trials take a coarser mesh. The other methods are such single points on r²SCAN's deciding structures, on 24 k-points, scaled to their own volume of Mo: PBEsol (510 eV, lengths × 0.9932) and RPBE (510 eV, lengths × 1.008). Lengths, charges and moments are r²SCAN's. A route is a chain of hops that carries F on without end, at least partly along the named direction, and its migration barrier is its highest point over that defect's lowest form. A guest and its vacancy or extra atom travel together, within about half the cell's width, so routes on which they part are left out. Each activation energy counts from the lowest state in its own cell, so where the boundary binds the mover it can have a higher one than the crystal and still carry more. An activation energy adds the cost of forming that defect from the lowest state of F in the same cell, with the host's atoms taken from or given to the perfect crystal.", "known_errors": "In random cases without a gap, a second search, twice as hard and on another potential, changed the easiest direction's value by 0.03 eV on average (2% of the mean value), and by over 0.1 eV in 4 of 32, and the other direction's by 0.02 eV on average (1% of the mean value), and by over 0.1 eV in 3 of 32. In tests, mostly of metals' grain boundaries, a new search in a cell of about twice the area changed the easiest direction's value by 0.15 eV on average (8% of the mean value), and by over 0.1 eV in 7 of 12, and the other direction's by 0.13 eV on average (6% of the mean value), and by over 0.1 eV in 3 of 11. One ordered boundary or interface at 0 K isn't a real one, which is more disordered and has many routes.", "lab_check": "This sort missed its lab check, of activation energies in metals. Differences between guests in one metal were off by 0.41 eV, or 148% of their measured size. Differences between metals' self-diffusion were off by 0.50 eV, or 54% of their measured size. Most guests' measurements are of the triple product, which includes segregation, and were compared with the route's top over the guest in the perfect crystal. The median of three of our higher-energy boundaries stood for a polycrystal. Each was taken in its easiest direction, though a real polycrystal needs the harder ones too.", "clean_boundary": {"method": "r²SCAN", "crystal": "bcc", "sigma": 11, "disorientation_deg": 50.48, "energy_J_m2": 1.934, "excess_volume_A": 0.22, "work_of_separation_J_m2": 4.58, "roomiest_hole_radius_A": 2.0, "roomiest_hole_radius_in_the_bulk_A": 1.76, "repeat_in_coincidence_cells": 1, "found_by": "A search of 5,443 trials on interatomic potentials, ranked by the learned PET-MAD, varied the grains' slide, the boundary's number of atoms and its repeat, at the crystal's composition. r²SCAN relaxed the lowest candidates, and this is the lowest of those that ended soundly, or the simplest that ties with it. Another form lies within 3% of its energy."}, "in_the_perfect_crystal": [{"defect": "F on a site", "searched": {"PET-MAD": {"starts": 5, "forms": 1}, "r²SCAN": {"forms": 1}}, "forms": [{"form": "A", "F": {"neighbours_A": {"Mo": [2.16, 2.32, 2.32, 2.33, 2.33]}, "next_atom_beyond_those_A": 3.35, "Voronoi_volume_A3": 14.7, "from_the_nearest_Mo_site_A": 1.08, "Bader_charge_e": -0.79}, "over_the_lowest_form_eV": {"r²SCAN": 0.0}}], "lowest_form_over_the_lowest_state_of_F_here_eV": {"r²SCAN": 0.0, "PBEsol": 0.0, "RPBE": 0.0}}, {"defect": "F in place of Mo, with one Mo vacancy", "not_calculated": "The learned potential put this defect's forms, and any routes that it found, over 1 eV above another's."}, {"defect": "F as an interstitial", "searched": {"PET-MAD": {"starts": 18, "forms": 1, "paths": 12}, "r²SCAN": {"forms": 1, "paths": 4}}, "forms": [{"form": "A", "F": {"neighbours_A": {"Mo": [2.03, 2.03, 2.03, 2.04]}, "next_atom_beyond_those_A": 2.9, "Voronoi_volume_A3": 11.0, "Bader_charge_e": -0.82}, "over_the_lowest_form_eV": {"r²SCAN": 0.0}}], "lowest_form_over_the_lowest_state_of_F_here_eV": {"r²SCAN": 0.35, "PBEsol": 0.41, "RPBE": 0.51}, "main_hops": [{"hop": 1, "between_forms": ["A", "A"], "atoms_that_move_A": [["F", 1.58]], "F_at_the_top": {"neighbours_A": {"Mo": [1.99, 1.99, 2.07, 2.35, 2.36]}, "next_atom_beyond_those_A": 2.78, "Voronoi_volume_A3": 11.0, "Bader_charge_e": -0.83}, "top_over_its_two_ends_eV": {"r²SCAN": [0.22, 0.22]}, "top_over_the_lowest_form_eV": {"r²SCAN": 0.22}}], "lowest_route_in_any_direction": {"hops_in_a_repeat": 2, "repeat_A": 3.15, "highest_hop": 1, "migration_barrier_eV": {"r²SCAN": 0.22, "PBEsol": 0.24, "RPBE": 0.21}}}], "at_the_boundary": [{"defect": "F on a site", "searched": {"PET-MAD": {"starts": 23, "forms": 7}, "r²SCAN": {"forms": 2}}, "forms": [{"form": "A", "F": {"height_A": 0.66, "neighbours_A": {"Mo": [2.16, 2.16, 2.23, 2.28]}, "next_atom_beyond_those_A": 3.4, "Voronoi_volume_A3": 16.7, "from_the_nearest_Mo_site_A": 1.24, "Bader_charge_e": -0.78}, "over_the_lowest_form_eV": {"r²SCAN": 0.0}}, {"form": "B", "F": {"height_A": 1.39, "neighbours_A": {"Mo": [2.12, 2.2, 2.24, 2.56]}, "next_atom_beyond_those_A": 3.06, "Voronoi_volume_A3": 15.6, "from_the_nearest_Mo_site_A": 0.97, "Bader_charge_e": -0.8}, "over_the_lowest_form_eV": {"r²SCAN": 0.08}}], "lowest_form_over_the_lowest_state_of_F_here_eV": {"r²SCAN": 0.89, "PBEsol": 0.96, "RPBE": 0.71}}, {"defect": "F in place of Mo, with one Mo vacancy", "not_calculated": "The learned potential put this defect's forms, and any routes that it found, over 1 eV above another's."}, {"defect": "F as an interstitial", "searched": {"PET-MAD": {"starts": 76, "forms": 44, "paths": 1337}, "r²SCAN": {"forms": 21, "paths": 20, "further_tops_looked_at": 116}}, "forms": [{"form": "A", "F": {"height_A": 0.67, "neighbours_A": {"Mo": [2.15, 2.21, 2.22, 2.25, 2.28]}, "next_atom_beyond_those_A": 2.77, "Voronoi_volume_A3": 12.3, "Bader_charge_e": -0.81}, "over_the_lowest_form_eV": {"r²SCAN": 0.0}}, {"form": "B", "F": {"height_A": 0.65, "neighbours_A": {"Mo": [2.14, 2.21, 2.23, 2.25, 2.3]}, "next_atom_beyond_those_A": 2.77, "Voronoi_volume_A3": 12.3, "Bader_charge_e": -0.81}, "over_the_lowest_form_eV": {"r²SCAN": 0.05}}, {"form": "C", "F": {"height_A": 0.7, "neighbours_A": {"Mo": [2.14, 2.21, 2.22, 2.27, 2.27]}, "next_atom_beyond_those_A": 2.78, "Voronoi_volume_A3": 12.3, "Bader_charge_e": -0.81}, "over_the_lowest_form_eV": {"r²SCAN": 0.06}}, {"form": "D", "F": {"height_A": 1.78, "neighbours_A": {"Mo": [2.11, 2.14, 2.21, 2.33, 2.34]}, "next_atom_beyond_those_A": 3.31, "Voronoi_volume_A3": 13.1, "Bader_charge_e": -0.82}, "host_atoms_well_off_their_sites": 1, "over_the_lowest_form_eV": {"r²SCAN": 0.08}}, {"form": "E", "F": {"height_A": 0.5, "neighbours_A": {"Mo": [2.1, 2.12, 2.21, 2.29, 2.29]}, "next_atom_beyond_those_A": 3.34, "Voronoi_volume_A3": 13.0, "Bader_charge_e": -0.82}, "over_the_lowest_form_eV": {"r²SCAN": 0.2}}], "lowest_form_over_the_lowest_state_of_F_here_eV": {"r²SCAN": 0.0, "PBEsol": 0.0, "RPBE": 0.0}, "main_hops": [{"hop": 1, "between_forms": ["D", "A"], "atoms_that_move_A": [["F", 1.37]], "F_at_the_top": {"height_A": 1.22, "neighbours_A": {"Mo": [2.08, 2.09, 2.21]}, "next_atom_beyond_those_A": 2.58, "Voronoi_volume_A3": 13.2, "Bader_charge_e": -0.82}, "top_over_its_two_ends_eV": {"r²SCAN": [0.31, 0.4]}, "top_over_the_lowest_form_eV": {"r²SCAN": 0.4}}, {"hop": 2, "between_forms": ["A", "E"], "atoms_that_move_A": [["F", 1.48]], "F_at_the_top": {"height_A": 0.09, "neighbours_A": {"Mo": [2.06, 2.06, 2.2]}, "next_atom_beyond_those_A": 2.5, "Voronoi_volume_A3": 13.0, "Bader_charge_e": -0.81}, "top_over_its_two_ends_eV": {"r²SCAN": [0.53, 0.33]}, "top_over_the_lowest_form_eV": {"r²SCAN": 0.53}}, {"hop": 3, "between_forms": ["A", "E"], "atoms_that_move_A": [["F", 1.98]], "F_at_the_top": {"height_A": 0.6, "neighbours_A": {"Mo": [2.06, 2.1, 2.15]}, "next_atom_beyond_those_A": 2.6, "Voronoi_volume_A3": 12.7, "Bader_charge_e": -0.82}, "top_over_its_two_ends_eV": {"r²SCAN": [1.02, 0.81]}, "top_over_the_lowest_form_eV": {"r²SCAN": 1.02}}, {"hop": 4, "between_forms": ["D", "A"], "atoms_that_move_A": [["F", 4.11], ["Mo", 0.91]], "F_at_the_top": {"height_A": 0.73, "neighbours_A": {"Mo": [2.05, 2.05, 2.06]}, "next_atom_beyond_those_A": 2.42, "Voronoi_volume_A3": 11.5, "Bader_charge_e": -0.83}, "top_over_its_two_ends_eV": {"r²SCAN": [1.92, 2.01]}, "top_over_the_lowest_form_eV": {"r²SCAN": 2.01}}], "lowest_route_along_[1-10]": {"hops_in_a_repeat": 2, "repeat_A": {"[1-10]": 4.46, "[11-3]": 0.0}, "highest_hop": 4, "migration_barrier_eV": {"r²SCAN": 2.01, "PBEsol": 2.1, "RPBE": 1.89}}, "lowest_route_along_[11-3]": {"hops_in_a_repeat": 4, "repeat_A": {"[1-10]": 0.0, "[11-3]": 5.22}, "highest_hop": 3, "migration_barrier_eV": {"r²SCAN": 1.02, "PBEsol": 0.94, "RPBE": 0.86}}}], "result": {"in the perfect crystal": {"carried_in_r²SCAN_by": "F as an interstitial", "activation_energy_eV": {"r²SCAN": 0.57, "PBEsol": 0.65, "RPBE": 0.71}}, "along [1-10]": {"carried_in_r²SCAN_by": "F as an interstitial", "activation_energy_eV": {"r²SCAN": 2.01, "PBEsol": 2.1, "RPBE": 1.89}}, "along [11-3]": {"carried_in_r²SCAN_by": "F as an interstitial", "activation_energy_eV": {"r²SCAN": 1.02, "PBEsol": 0.94, "RPBE": 0.86}}, "segregation_energy_eV_negative_if_bound": {"r²SCAN": -2.44, "PBEsol": -2.29, "RPBE": -2.09}, "easiest_top_over_the_lowest_state_in_the_perfect_crystal_eV": {"r²SCAN": -1.43, "PBEsol": -1.35, "RPBE": -1.23}, "easiest_direction_less_the_perfect_crystal_eV": {"r²SCAN": 0.45, "PBEsol": 0.29, "RPBE": 0.15}, "agreement": "The methods agree on the sign. In r²SCAN, PBEsol and RPBE the activation energy is higher along the boundary. They span 0.30 eV, or 67% of the largest.", "with_the_segregation_energy_counted": {"about": "That difference plus the segregation energy is the change in the activation energy of the flux of F, while it's dilute and in equilibrium with the perfect crystal. A strongly bound one soon fills its sites, and then gains less.", "easiest_direction_less_the_perfect_crystal_eV": {"r²SCAN": -1.99, "PBEsol": -2.0, "RPBE": -1.95}, "agreement": "The methods agree on the sign. In r²SCAN, PBEsol and RPBE that flux has a lower activation energy along the boundary. They span 0.05 eV, or 3% of the largest."}, "log10_rates": {"about": "The common logarithm of (kT/h) exp(−E/kT), per second, with that activation energy as E. The prefactor is assumed, and entropies and correlation are left out, so it may be off by a few powers of ten.", "at_100_C": {"easiest direction": {"r²SCAN": -0.9, "PBEsol": 0.2, "RPBE": 1.3, "spread": 2.2}, "perfect crystal": {"r²SCAN": 5.2, "PBEsol": 4.1, "RPBE": 3.3, "spread": 1.9}}, "at_400_C": {"easiest direction": {"r²SCAN": 5.5, "PBEsol": 6.1, "RPBE": 6.7, "spread": 1.2}, "perfect crystal": {"r²SCAN": 8.9, "PBEsol": 8.3, "RPBE": 7.8, "spread": 1.1}}}}, "structures": {"of": "F as an interstitial, at the boundary, relaxed in r²SCAN", "cell_A": [[8.9117, 5.225, 0.0], [-8.9117, 5.225, 0.0], [0.0, 0.0, 25.9668]], "boundary_at_z_A": 12.98, "symbols": "Mo Mo Mo Mo Mo Mo Mo Mo Mo Mo Mo Mo Mo Mo Mo Mo Mo Mo Mo Mo Mo Mo Mo Mo Mo Mo Mo Mo Mo Mo Mo Mo Mo Mo Mo Mo Mo Mo Mo Mo Mo Mo Mo Mo Mo Mo Mo Mo Mo Mo Mo Mo Mo Mo Mo Mo Mo Mo Mo Mo Mo Mo Mo Mo Mo Mo Mo Mo Mo Mo Mo Mo Mo Mo Mo Mo Mo Mo Mo Mo Mo Mo Mo Mo Mo Mo Mo Mo Mo Mo Mo Mo Mo Mo Mo Mo Mo Mo Mo Mo Mo Mo Mo Mo Mo Mo Mo Mo Mo Mo Mo Mo Mo Mo Mo Mo Mo Mo Mo Mo Mo Mo Mo Mo Mo Mo Mo Mo Mo Mo Mo Mo Mo Mo Mo Mo Mo Mo Mo Mo Mo Mo Mo Mo Mo Mo Mo Mo Mo Mo Mo Mo F", "lowest_form_A": [[-4.46, 6.32, 0.65], [-2.23, 10.14, 0.96], [-4.46, 8.68, 1.87], [-4.46, 6.07, 24.1], [-2.23, 7.52, 25.01], [-4.46, 8.94, 25.31], [0.0, 1.1, 0.65], [2.23, 4.91, 0.96], [0.0, 3.46, 1.87], [0.0, 0.85, 24.1], [2.23, 2.3, 25.01], [0.0, 3.71, 25.31], [0.0, 6.32, 0.65], [2.23, 10.14, 0.96], [0.0, 8.68, 1.87], [0.0, 6.07, 24.1], [2.23, 7.52, 25.01], [0.0, 8.94, 25.31], [4.46, 6.32, 0.65], [6.68, 10.14, 0.96], [4.46, 8.68, 1.87], [4.46, 6.07, 24.1], [6.68, 7.52, 25.01], [4.46, 8.94, 25.31], [-2.23, 7.26, 2.45], [-4.46, 5.82, 3.14], [-2.23, 9.64, 3.78], [-4.46, 8.21, 4.48], [-2.23, 6.79, 5.13], [-4.46, 5.36, 5.81], [-2.24, 9.17, 6.47], [-4.47, 7.74, 7.14], [-2.24, 6.31, 7.82], [-4.47, 10.12, 8.47], [-2.25, 8.7, 9.15], [-4.48, 7.28, 9.81], [-2.25, 5.84, 10.5], [-4.48, 9.65, 11.12], [-2.27, 8.34, 11.78], [-4.49, 6.78, 12.34], [-4.41, 9.3, 13.64], [-2.32, 5.19, 13.62], [-4.49, 6.94, 14.89], [-2.22, 8.45, 15.52], [-4.43, 9.83, 16.15], [-2.22, 6.02, 16.78], [-4.45, 7.46, 17.5], [-2.22, 8.88, 18.15], [-4.44, 10.31, 18.82], [-2.22, 6.51, 19.48], [-4.45, 7.94, 20.16], [-2.22, 9.37, 20.84], [-4.45, 5.57, 21.48], [-2.22, 7.01, 22.19], [-4.45, 8.42, 22.82], [-2.23, 9.86, 23.52], [2.22, 2.04, 2.45], [-0.0, 0.59, 3.14], [2.22, 4.41, 3.78], [-0.01, 2.98, 4.49], [2.22, 1.56, 5.13], [-0.01, 0.14, 5.81], [2.22, 3.94, 6.48], [-0.01, 2.52, 7.15], [2.22, 1.09, 7.83], [-0.01, 4.9, 8.48], [2.21, 3.46, 9.18], [-0.01, 2.06, 9.82], [2.22, 0.61, 10.52], [-0.02, 4.44, 11.12], [2.22, 2.97, 11.97], [-0.02, 1.56, 12.33], [0.07, 4.07, 13.64], [2.19, 0.29, 13.94], [0.01, 1.73, 14.89], [2.25, 3.17, 15.45], [0.0, 4.62, 16.14], [2.23, 0.79, 16.79], [0.01, 2.24, 17.48], [2.24, 3.66, 18.13], [0.01, 5.09, 18.81], [2.23, 1.29, 19.49], [0.01, 2.72, 20.16], [2.24, 4.15, 20.83], [0.0, 0.35, 21.48], [2.23, 1.78, 22.19], [0.0, 3.19, 22.82], [2.23, 4.64, 23.52], [2.22, 7.26, 2.45], [-0.0, 5.82, 3.14], [2.22, 9.64, 3.78], [-0.0, 8.21, 4.48], [2.22, 6.79, 5.13], [-0.01, 5.36, 5.81], [2.22, 9.16, 6.48], [-0.0, 7.74, 7.14], [2.22, 6.32, 7.82], [-0.0, 10.12, 8.47], [2.22, 8.69, 9.18], [-0.0, 7.29, 9.81], [2.21, 5.84, 10.51], [-0.0, 9.66, 11.11], [2.2, 8.16, 11.95], [-0.0, 6.78, 12.3], [0.06, 9.38, 13.64], [2.26, 5.5, 13.94], [0.1, 6.95, 14.94], [2.23, 8.38, 15.47], [0.01, 9.85, 16.15], [2.25, 6.01, 16.8], [0.02, 7.46, 17.5], [2.24, 8.88, 18.14], [0.01, 10.31, 18.82], [2.24, 6.51, 19.49], [0.01, 7.94, 20.16], [2.24, 9.38, 20.84], [0.0, 5.57, 21.48], [2.23, 7.0, 22.19], [0.0, 8.42, 22.82], [2.23, 9.86, 23.52], [6.68, 7.26, 2.45], [4.45, 5.82, 3.14], [6.68, 9.64, 3.78], [4.45, 8.21, 4.49], [6.68, 6.79, 5.13], [4.45, 5.36, 5.81], [6.68, 9.16, 6.48], [4.45, 7.74, 7.15], [6.67, 6.32, 7.82], [4.45, 10.12, 8.48], [6.68, 8.69, 9.18], [4.45, 7.28, 9.82], [6.67, 5.85, 10.5], [4.45, 9.65, 11.13], [6.67, 8.19, 11.99], [4.44, 6.76, 12.34], [4.39, 9.26, 13.64], [6.7, 5.53, 13.91], [4.46, 6.91, 14.89], [6.69, 8.38, 15.4], [4.48, 9.83, 16.15], [6.7, 6.03, 16.79], [4.47, 7.46, 17.49], [6.69, 8.88, 18.14], [4.46, 10.31, 18.81], [6.69, 6.52, 19.49], [4.46, 7.94, 20.16], [6.69, 9.37, 20.83], [4.46, 5.57, 21.48], [6.69, 7.01, 22.19], [4.46, 8.42, 22.82], [6.68, 9.86, 23.52], [-1.69, 7.24, 13.66]], "top_of_the_easiest_route_A": [[-4.46, 6.32, 0.65], [-2.23, 10.14, 0.96], [-4.46, 8.68, 1.87], [-4.46, 6.07, 24.1], [-2.23, 7.52, 25.01], [-4.46, 8.94, 25.31], [0.0, 1.1, 0.65], [2.23, 4.91, 0.96], [0.0, 3.46, 1.87], [0.0, 0.85, 24.1], [2.23, 2.3, 25.01], [0.0, 3.71, 25.31], [0.0, 6.32, 0.65], [2.23, 10.14, 0.96], [0.0, 8.68, 1.87], [0.0, 6.07, 24.1], [2.23, 7.52, 25.01], [0.0, 8.94, 25.31], [4.46, 6.32, 0.65], [6.68, 10.14, 0.96], [4.46, 8.68, 1.87], [4.46, 6.07, 24.1], [6.68, 7.52, 25.01], [4.46, 8.94, 25.31], [-2.23, 7.25, 2.44], [-4.46, 5.81, 3.14], [-2.24, 9.62, 3.77], [-4.47, 8.19, 4.48], [-2.24, 6.76, 5.12], [-4.47, 5.33, 5.8], [-2.24, 9.13, 6.46], [-4.48, 7.7, 7.13], [-2.24, 6.26, 7.8], [-4.48, 10.08, 8.47], [-2.26, 8.64, 9.11], [-4.52, 7.21, 9.78], [-2.25, 5.79, 10.47], [-4.49, 9.59, 11.08], [-2.33, 8.08, 11.65], [-4.46, 6.74, 12.33], [-4.41, 9.39, 13.65], [-2.22, 5.47, 13.94], [-4.45, 7.0, 14.88], [-2.26, 8.43, 15.6], [-4.44, 9.88, 16.17], [-2.21, 6.07, 16.79], [-4.44, 7.5, 17.52], [-2.21, 8.93, 18.18], [-4.44, 10.35, 18.83], [-2.21, 6.54, 19.5], [-4.44, 7.97, 20.17], [-2.21, 9.4, 20.84], [-4.45, 5.59, 21.49], [-2.22, 7.02, 22.2], [-4.45, 8.43, 22.83], [-2.23, 9.88, 23.52], [2.22, 2.03, 2.44], [-0.01, 0.58, 3.14], [2.22, 4.4, 3.77], [-0.01, 2.96, 4.48], [2.22, 1.54, 5.13], [-0.01, 0.11, 5.8], [2.22, 3.9, 6.48], [-0.01, 2.48, 7.14], [2.2, 1.04, 7.82], [-0.01, 4.85, 8.47], [2.2, 3.41, 9.18], [-0.01, 2.01, 9.82], [2.21, 0.56, 10.53], [-0.02, 4.37, 11.1], [2.21, 2.9, 12.03], [-0.04, 1.48, 12.32], [0.05, 4.14, 13.63], [2.28, 0.39, 14.01], [0.04, 1.81, 14.86], [2.27, 3.22, 15.46], [0.03, 4.67, 16.14], [2.25, 0.85, 16.81], [0.02, 2.28, 17.49], [2.24, 3.7, 18.15], [0.02, 5.12, 18.82], [2.24, 1.32, 19.5], [0.01, 2.75, 20.16], [2.24, 4.17, 20.84], [0.01, 0.37, 21.49], [2.24, 1.8, 22.19], [0.01, 3.2, 22.83], [2.23, 4.65, 23.52], [2.22, 7.25, 2.44], [-0.0, 5.81, 3.14], [2.22, 9.62, 3.77], [-0.0, 8.18, 4.48], [2.22, 6.76, 5.12], [-0.01, 5.33, 5.8], [2.22, 9.13, 6.47], [-0.0, 7.7, 7.14], [2.22, 6.27, 7.82], [-0.01, 10.08, 8.46], [2.22, 8.63, 9.18], [0.01, 7.22, 9.78], [2.21, 5.79, 10.54], [-0.02, 9.57, 11.03], [2.24, 8.12, 12.03], [-0.01, 6.72, 12.32], [0.18, 9.46, 13.61], [2.3, 5.54, 13.96], [0.09, 6.99, 14.88], [2.26, 8.44, 15.47], [0.04, 9.9, 16.16], [2.25, 6.07, 16.79], [0.03, 7.5, 17.5], [2.25, 8.92, 18.15], [0.02, 10.35, 18.83], [2.24, 6.55, 19.49], [0.02, 7.97, 20.17], [2.24, 9.4, 20.84], [0.01, 5.59, 21.48], [2.24, 7.02, 22.2], [0.01, 8.43, 22.83], [2.23, 9.87, 23.52], [6.68, 7.25, 2.45], [4.45, 5.81, 3.14], [6.68, 9.62, 3.77], [4.45, 8.19, 4.48], [6.68, 6.77, 5.12], [4.44, 5.34, 5.8], [6.67, 9.13, 6.47], [4.44, 7.7, 7.14], [6.67, 6.28, 7.82], [4.44, 10.07, 8.47], [6.67, 8.63, 9.17], [4.44, 7.23, 9.82], [6.67, 5.79, 10.51], [4.45, 9.59, 11.1], [6.69, 8.16, 12.0], [4.48, 6.73, 12.34], [4.46, 9.36, 13.64], [6.7, 5.73, 14.12], [4.47, 7.02, 14.87], [6.71, 8.46, 15.44], [4.48, 9.88, 16.16], [6.71, 6.08, 16.8], [4.48, 7.5, 17.5], [6.71, 8.93, 18.15], [4.47, 10.35, 18.82], [6.7, 6.56, 19.5], [4.47, 7.97, 20.16], [6.7, 9.4, 20.84], [4.46, 5.6, 21.49], [6.69, 7.02, 22.19], [4.46, 8.43, 22.83], [6.69, 9.87, 23.52], [-1.68, 8.38, 13.58]]}, "run_times": ["search for forms and paths on the learned potential PET-MAD, 31 runs (127 to 153 atoms): 2 to 2,099 s each on 8 vCPUs (AMD EPYC, AMD EPYC 9755, Intel Xeon).", "search for forms and paths on the learned potential PET-MAD, 3 runs (151 to 153 atoms): 33 to 4,613 s each on 16 vCPUs (Intel Xeon, Intel Xeon 6975P-C).", "force constants on the learned potential PET-MAD, from which DFT's optimiser starts, 23 runs (152 to 153 atoms): 34 to 201 s each on 8 vCPUs (AMD EPYC, AMD EPYC 9755, Intel Xeon).", "r²SCAN relaxations of forms, paths and saddles in the DFT code, 28 runs (152 to 153 atoms): 22 to 278 s each on one H100.", "r²SCAN single point, with a search for lower electronic states, in the DFT code, 11 runs (152 to 153 atoms): 49 to 67 s each on one H100.", "PBEsol stresses of the perfect crystal, for its lattice, in the DFT code (1 atoms): 5 s on 16 vCPUs (AMD EPYC).", "PBEsol single point, with a search for lower electronic states, in the DFT code, 5 runs (152 to 153 atoms): 28 to 46 s each on one H100.", "RPBE stresses of the perfect crystal, for its lattice, in the DFT code (1 atoms): 4 s on 16 vCPUs (AMD EPYC).", "RPBE single point, with a search for lower electronic states, in the DFT code, 5 runs (152 to 153 atoms): 29 to 35 s each on one H100.", "r²SCAN single point, with a search for lower electronic states, in the DFT code, 2 runs (128 to 152 atoms): 310 to 2,158 s each on 16 vCPUs (AMD EPYC, AMD EPYC 9755).", "PBEsol single point, with a search for lower electronic states, in the DFT code, 2 runs (128 to 152 atoms): 219 to 663 s each on 16 vCPUs (AMD EPYC).", "RPBE single point, with a search for lower electronic states, in the DFT code, 2 runs (128 to 152 atoms): 174 to 885 s each on 16 vCPUs (AMD EPYC).", "r²SCAN relaxations of forms, paths and saddles in the DFT code, 5 runs (128 to 129 atoms): 167 to 775 s each on 16 vCPUs (AMD EPYC).", "r²SCAN single point, with a search for lower electronic states, in the DFT code, 3 runs (128 to 129 atoms): 37 to 40 s each on one H200.", "PBEsol single point, with a search for lower electronic states, in the DFT code, 3 runs (128 to 129 atoms): 29 to 32 s each on one H200.", "RPBE single point, with a search for lower electronic states, in the DFT code, 3 runs (128 to 129 atoms): 16 to 25 s each on one H200.", "r²SCAN relaxations of forms, paths and saddles in the DFT code, in which at least one calculation stopped for want of memory, 5 runs: 123 to 433 s each on 8 vCPUs (AMD EPYC).", "r²SCAN relaxations of forms, paths and saddles in the DFT code (129 atoms): 398 s on 32 vCPUs (AMD EPYC)."]}